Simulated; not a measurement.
{"property": "local vibrational modes of a defect", "host": "hafnon, HfSiO₄", "formula": "HfSiO4", "defect": "an interstitial H", "symbol": "H_i", "charge": "+1", "space_group_of_the_host": "I4_1/amd", "series": ["Local modes of an interstitial atom in hafnon, HfSiO₄", "Local modes of H_i in hafnon, HfSiO₄, by charge", "Local modes of H_i(+1) across hosts"], "method": "Every value is calculated by DFT, and not measured, in the plane-wave PAW program VASP 6.6.1, and is in the meta-GGA r²SCAN unless it's under another method's name. The cell has 96 sites, on the lattice of r²SCAN in our DFT code, with one mean-value k-point, a cutoff of 500 eV and the PAW files H_GW, Hf_sv_GW, O_GW_new and Si. Its charge has a uniform background, and its forces no correction for that. Each run began with a rough one in PBEsol, from neutral atoms, whose mismatch in charge can set off a BRMIX warning there. The form and spin that it starts from were the lowest at this charge in HSE06, in a search of many sites, shapes and spins in our DFT code, on an earlier build, in which this charge is stable for some Fermi levels. That leaves out states whose carrier spreads into the host's bands. Such a search misses a lower form in about 4% of cases. r²SCAN relaxed that start, and moved the light atom (H#1) by ±0.02 Å along three axes. The other force constants began as the perfect supercell's in r²SCAN, with guessed springs for new bonds. Those that a local mode needs were then calculated, by further moves along it, until at least 95% of it lay along calculated moves. That analysis is by our own code. To compare methods, the screened hybrid HSE06 and the GGAs PBEsol and RPBE were each set to relax the defect in that cell, and to move it there along the highest of those modes, up to three (only the highest of a degenerate set), allowing for a small change in their shape. All keep that one lattice. Each method's own would change its values. A stretch's anharmonic levels solve Schrödinger's equation on r²SCAN's curve along that mode alone. That leaves out its coupling to bends, rotation and the neighbours' own motion, which matters most for H between two atoms or in a strong hydrogen bond. There is no dispersion term, spin–orbit coupling, temperature or zero-point expansion of the lattice.", "lab_check": "For modes of H, r²SCAN passed a check against 43 measured lines, mostly stretches, in Si, Ge, III–V and II–VI compounds and oxides. Taking the anharmonic fundamental where one is given, it was 3.3% off on average and 12% at worst, and its changes between defects in one host were 15% off, with the right sign in all 61 that were over 3%. Ten of those stretches have only a harmonic value, which was 5% too high on average. With the same anharmonic shifts, HSE06 was about 4% off (mostly too high), PBEsol 6% (mostly too low) and RPBE 3%. Over both H and heavier atoms, 45 isotope shifts were 4.6% off. Most of the measured lines were read in abstracts, reviews and tables, and no mode in a gap of the host's bands was among them.", "known_error": "In 95 defects in oxides, nitrides and other crystals with wide gaps, a cell of about twice this size changed local modes by 0.5% on average and 2.6% at most, but for one that relaxed otherwise. A 2×2×2 k-mesh changed those of about 120 defects by 0.2% on average and 3% at most. Harder PAW files at 950 eV changed 115 defects' modes by 0.5% on average and 7% at most. Moving every atom changed three defects' by at most 0.2%. A mode near a band's edge can count as local in one cell and not in another, and one can be missed if it's weakly localised, above all in a gap, or if it lies mostly on a displaced neighbour. Under 1,000 cm⁻¹ HSE06's values, which come from its forces, are now and then rough. ", "definitions": "A local mode here lies outside the perfect crystal's phonon bands (over 1% above their top, or in a gap and 2.5% clear of them), and has at least 30% of its kinetic energy on the light atoms and their neighbours. The defect's other atoms may have modes of their own, which are given apart, and only where they were calculated and lie over 2% above the bands. The point group is that of the atoms within about 3 Å of the defect, to 0.05 Å. Modes that it makes degenerate are given as one, at their mean, since the cell's shape and its k-points can split them, and can lower the point group too. Wavenumbers are harmonic unless they're called anharmonic, and are for each element's commonest isotope. Whether a mode shows in infrared absorption or Raman scattering isn't calculated. A light atom's force constants and own wavenumbers are with every other atom held, along its three principal axes, and aren't lines of a spectrum. Its quartiles are those of the wavenumbers among which its kinetic energy along that axis is shared once all atoms move. Inside the host's bands these are rough, since they rest mostly on the perfect crystal's force constants, and are no sharp lines. A small v is a vacancy.", "notes": ["PBEsol has no value for a mode that may mix strongly with others in that method, or that it found unstable."], "structure_in_r²SCAN": {"shape": "One H lies between the sites, with 1 O at 1.00 Å.", "point_group": "C1", "atoms_Å": {"H#1": "0.000 0.000 0.000", "O#2": "-0.986 0.123 0.079", "Hf#3": "-1.323 -2.065 0.626", "O#4": "1.832 0.139 -0.424", "Si#5": "-1.282 1.466 -0.935"}, "largest_force_left_eV/Å": 0.01}, "electrons_in_r²SCAN": {"net_spin_μB": 0, "least_gap_within_one_spin_at_the_k_point_eV": 5.9, "energies_of_other_net_spins_above_it_unrelaxed_eV": {"2 μB": 5.95}}, "top_of_the_host's_phonon_bands_in_r²SCAN": "1117 cm⁻¹, from the force constants of a perfect cell of 180 sites. Those lack the long-range field of the longest longitudinal optical waves, which may lie higher, or in a gap. Without that field a gap among the optical bands can also close, and a mode in it then isn't listed.", "local_modes": [{"r²SCAN_wavenumber_cm⁻¹": 3189, "degeneracy": 1, "lies": "185% above the host's phonon bands", "motion": "It mainly stretches O#2–H#1.", "shares_of_its_kinetic_energy": {"H#1": 0.94, "O#2": 0.06}, "moves_for_a_longest_of_1": {"H#1": "0.99 -0.15 -0.05", "O#2": "-0.06 0.01 0.00"}, "changes_of_bonds_with_those_moves": {"H#1–O#2": 1.06, "H#1–Hf#3": 0.41}, "direction_of_H#1's_move": "87° from the c axis", "isotopes_in_r²SCAN": [{"change": "D in place of H at H#1", "wavenumber_cm⁻¹": 2323, "shift_cm⁻¹": -866.5, "ratio_of_H's_to_D's": 1.373}, {"change": "¹⁸O in place of ¹⁶O at O#2", "wavenumber_cm⁻¹": 3179, "shift_cm⁻¹": -10.4}], "anharmonic_in_r²SCAN": {"fundamental_cm⁻¹": "not given, as the stretch pulls on the neighbours too hard for one coordinate to describe it, which makes its harmonic value rough too", "change_in_O#2–H#1_in_Å_and_energy_in_eV": ["-0.268 2.833", "-0.134 0.464", "0.000 0.000", "0.134 0.223", "0.268 0.622", "0.403 0.971", "0.537 1.187", "0.671 1.259"]}, "by_method_cm⁻¹": {"r²SCAN": 3189, "HSE06": 3273, "PBEsol": 2806, "RPBE": 3003}, "methods'_range_as_%_of_their_mean": 15.2}, {"r²SCAN_wavenumber_cm⁻¹": 1250, "degeneracy": 1, "lies": "12% above the host's phonon bands", "motion": "H#1 moves across its bond to O#2: a bend, or wag.", "shares_of_its_kinetic_energy": {"H#1": 0.9, "O#2": 0.05, "Si#5": 0.02}, "moves_for_a_longest_of_1": {"H#1": "0.10 0.90 -0.42", "O#2": "-0.02 -0.04 0.03"}, "changes_of_bonds_with_those_moves": {"H#1–Hf#3": 0.89}, "direction_of_H#1's_move": "65° from the c axis", "isotopes_in_r²SCAN": [{"change": "D in place of H at H#1", "no_value": "It then mixes with other modes, or no longer counts as local."}, {"change": "¹⁸O in place of ¹⁶O at O#2", "wavenumber_cm⁻¹": 1247, "shift_cm⁻¹": -3.2}], "by_method_cm⁻¹": {"r²SCAN": 1250, "HSE06": 1262, "PBEsol": 1231, "RPBE": 1236}, "methods'_range_as_%_of_their_mean": 2.5}, {"r²SCAN_wavenumber_cm⁻¹": 817, "degeneracy": 1, "lies": "in the gap between the host's phonon bands, from 681 to 877 cm⁻¹", "motion": "H#1 moves across its bond to O#2: a bend, or wag.", "shares_of_its_kinetic_energy": {"H#1": 0.68, "O#2": 0.11, "O#4": 0.03}, "moves_for_a_longest_of_1": {"H#1": "0.13 0.48 0.87", "O#2": "0.01 0.03 -0.10", "O#4": "0.00 0.05 0.02"}, "changes_of_bonds_with_those_moves": {"H#1–Hf#3": 0.24}, "direction_of_H#1's_move": "29° from the c axis", "isotopes_in_r²SCAN": [{"change": "D in place of H at H#1", "no_value": "It then mixes with other modes, or no longer counts as local."}, {"change": "¹⁸O in place of ¹⁶O at O#2", "wavenumber_cm⁻¹": 812, "shift_cm⁻¹": -4.4}], "by_method_cm⁻¹": {"r²SCAN": 817, "HSE06": 830, "RPBE": 834}, "methods'_range_as_%_of_their_mean": 2.1}, {"r²SCAN_wavenumber_cm⁻¹": 770, "degeneracy": 1, "lies": "in the gap between the host's phonon bands, from 681 to 877 cm⁻¹", "motion": "It's mostly a motion of other atoms, with under a tenth of its kinetic energy on H#1.", "shares_of_its_kinetic_energy": {"O#2": 0.56, "Si#5": 0.27, "H#1": 0.07}, "moves_for_a_longest_of_1": {"H#1": "-0.24 0.04 -0.97", "O#2": "-0.16 0.63 -0.26", "Si#5": "0.04 -0.33 0.15"}, "changes_of_bonds_with_those_moves": {"H#1–Hf#3": 0.15}, "isotopes_in_r²SCAN": [{"change": "D in place of H at H#1", "wavenumber_cm⁻¹": 760, "shift_cm⁻¹": -9.8, "ratio_of_H's_to_D's": 1.013}, {"change": "¹⁸O in place of ¹⁶O at O#2", "wavenumber_cm⁻¹": 745, "shift_cm⁻¹": -25.1}]}], "light_atoms_in_r²SCAN": [{"atom": "H#1", "neighbours_Å": {"O#2": 0.996, "Hf#3": 2.531}, "angle_between_them_°": 64, "nearest_N_O_or_F_that_it_faces": "O#4, at 1.89 Å from it and 2.86 Å from O#2, with an angle of 166° at the H", "principal_axes": [{"axis": "-0.99 0.15 0.05", "force_constant_eV/Å²": 35.5, "own_wavenumber_cm⁻¹": 3095, "quartiles_cm⁻¹": [3190, 3190, 3190]}, {"axis": "0.12 0.91 -0.40", "force_constant_eV/Å²": 5.43, "own_wavenumber_cm⁻¹": 1211, "quartiles_cm⁻¹": [1250, 1250, 1250]}, {"axis": "0.10 0.39 0.92", "force_constant_eV/Å²": 2.3, "own_wavenumber_cm⁻¹": 787, "quartiles_cm⁻¹": [820, 820, 820]}], "harmonic_zero_point_energy_saved_by_D_meV": 90}], "bonds_by_method_Å": {"H#1–O#2": {"r²SCAN": 0.996, "HSE06": 0.992, "PBEsol": 1.026, "RPBE": 1.008}, "H#1···O#4": {"r²SCAN": 1.885, "HSE06": 1.89, "PBEsol": 1.754, "RPBE": 1.8}}, "host_crystal": {"primitive_cell_Å": ["3.2906 3.2906 2.9854", "-3.2906 -3.2906 2.9854", "3.2906 -3.2906 -2.9854"], "supercell_matrices": {"96 sites": [[-2, 0, 0], [0, 0, -2], [-2, -2, -2]]}}, "run_times": ["r²SCAN relaxation, force constants and local modes, in VASP, in the small cell (97 atoms): 2,006 s on 16 vCPUs (AMD EPYC).", "HSE06 relaxation and displacements, in VASP, in the small cell (97 atoms): 1,778 s on 32 vCPUs (Intel Xeon).", "PBEsol relaxation and displacements, in VASP, in the small cell (97 atoms): 584 s on 16 vCPUs (AMD EPYC).", "RPBE relaxation and displacements, in VASP, in the small cell (97 atoms): 833 s on 16 vCPUs (Intel Xeon).", "r²SCAN single point at another spin, in VASP, in the small cell, begun again by direct minimisation as density mixing had failed (97 atoms): 1,586 s on 16 vCPUs (AMD EPYC)."]}